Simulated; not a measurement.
{"series": "Single impacts of H at 5 eV on amorphous Si₃N₄, along the normal, aimed at point 1 of an evenly scattered sequence", "what_changes": "the surface's ending or coverage, and with it the atoms at the aim", "about": "These values are gathered from the members' own records, and the series may have further members that aren't given here. A pair of members is compared in the methods that have both. The methods disagree on it if two put it in opposite orders, each by more than any stated margin, and it's otherwise too close to tell if one is within that margin. Signs are counted likewise. A percentage is null where the mean size is within the margin. Agreement between methods doesn't show that they're right.", "quantities": [{"quantity": "the share of its energy that the projectile takes away, in %", "methods_and_checks": ["Each value is from one trajectory of a neutral atom into a slab at rest, by Born–Oppenheimer dynamics in VASP in the functional that is named. It hasn't been checked against measurements. The periodic cells are small, which can change what leaves and the damage. Such cells were tested against much larger ones with Ar, on a learned potential. Where either cell lost an atom off its top, both lost as many in about 70%. The counts of broken bonds differed by 28% of their mean. Bonds are judged by distance."], "members": [{"member": "a rearranged form of amorphous Si₃N₄ with F and NH", "note": "In r²SCAN: The H is reflected, and keeps 4.30 eV (86.1% of its energy). Nothing else leaves within 99 fs. No bond is left broken or new. Its own record lists a doubt.", "r²SCAN": 86.1}, {"member": "a rearranged form of amorphous Si₃N₄ with NH₂ and NH", "note": "In r²SCAN: The H is reflected, and keeps 4.01 eV (80.1% of its energy). Nothing else leaves within 118 fs. No bond is left broken or new. Its own record lists a doubt.", "r²SCAN": 80.1}]}, {"quantity": "the projectile's greatest depth beneath the top layer of Si atoms, in Å", "methods_and_checks": ["Each value is from one trajectory of a neutral atom into a slab at rest, by Born–Oppenheimer dynamics in VASP in the functional that is named. It hasn't been checked against measurements. That layer's height is the one above which the slab at rest has about one such atom per 30 Å²."], "members": [{"member": "a rearranged form of amorphous Si₃N₄ with F and NH", "note": "Its highest Si, which is bonded to 3 N and 1 F, lies 0.5 Å above that layer, and its highest atom of any kind 2.0 Å. Its own record lists a doubt.", "r²SCAN": -0.92}, {"member": "a rearranged form of amorphous Si₃N₄ with NH₂ and NH", "note": "Its highest Si, which is bonded to 4 N, lies 1.3 Å above that layer, and its highest atom of any kind 3.6 Å. Its own record lists a doubt.", "r²SCAN": 1.39}]}, {"quantity": "the greatest kinetic energy of any of the slab's atoms, in eV", "methods_and_checks": ["Each value is from one trajectory of a neutral atom into a slab at rest, by Born–Oppenheimer dynamics in VASP in the functional that is named. It hasn't been checked against measurements."], "members": [{"member": "a rearranged form of amorphous Si₃N₄ with F and NH", "note": "Its own record lists a doubt.", "r²SCAN": 0.1}, {"member": "a rearranged form of amorphous Si₃N₄ with NH₂ and NH", "note": "Its own record lists a doubt.", "r²SCAN": 0.25}]}, {"quantity": "the potential energy at the step with the greatest force on the projectile, in eV", "methods_and_checks": ["Single points in VASP on structures from one r²SCAN trajectory for each member, counted from the slab at rest and the projectile far away. All the methods share those structures, and what an impact leaves is partly chance, so their agreement doesn't make a jump between members a trend. No such energy has been checked against a measurement."], "members": [{"member": "a rearranged form of amorphous Si₃N₄ with F and NH", "note": "Its own record lists a doubt.", "r²SCAN": 3.31, "r²SCAN+rVV10": 3.28, "PBEsol": 3.08, "RPBE": 3.46}, {"member": "a rearranged form of amorphous Si₃N₄ with NH₂ and NH", "note": "Its own record lists a doubt.", "r²SCAN": 3.72, "r²SCAN+rVV10": 3.68, "PBEsol": 3.55, "RPBE": 3.93}], "agreement": {"margin": 0.2, "all methods": {"on_each_member's_sign": {"agree": 2, "disagree": 0}, "on_each_pair's_order": {"agree": 1, "disagree": 0}}, "r²SCAN+rVV10 against r²SCAN": {"on_each_member's_sign": {"agree": 2, "disagree": 0}, "on_each_pair's_order": {"agree": 1, "disagree": 0}, "mean_difference": -0.035, "mean_absolute_difference_as_percent_of_the_mean_size": 1.0, "mean_absolute_difference_in_changes_between_members_as_percent_of_their_mean_size": 2.4}, "PBEsol against r²SCAN": {"on_each_member's_sign": {"agree": 2, "disagree": 0}, "on_each_pair's_order": {"agree": 1, "disagree": 0}, "mean_difference": -0.2, "mean_absolute_difference_as_percent_of_the_mean_size": 5.7, "mean_absolute_difference_in_changes_between_members_as_percent_of_their_mean_size": 14.6}, "RPBE against r²SCAN": {"on_each_member's_sign": {"agree": 2, "disagree": 0}, "on_each_pair's_order": {"agree": 1, "disagree": 0}, "mean_difference": 0.18, "mean_absolute_difference_as_percent_of_the_mean_size": 5.1, "mean_absolute_difference_in_changes_between_members_as_percent_of_their_mean_size": 14.6}}}]}